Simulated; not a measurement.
{"formula": "Y3Mg3NiPt2", "space_group": "P-62m", "property": "Bader charges", "method": {"name": "r²SCAN, with Bader's analysis of the density", "program": "our DFT code", "known_error": "In our tests on over 100 crystals, our DFT code's and VASP's mean charges of an element differed by 0.01 e in the median, and by about 0.3 e at most, in perchlorates, where our DFT code's match a calculation with all the electrons."}, "notes": ["A Bader charge is not an oxidation state: in a salt it's usually smaller, and in an alloy it also counts how the atoms share the space.", "Our own script averages the atoms' charges, and gives any maximum of the density on a bond between two like atoms of a non-metal or metalloid to those atoms.", "Electrons between the atoms, as in an electride, count as an atom's unless the density has a maximum there.", "The values leave out spin–orbit coupling."], "structure": {"cell": {"a": 7.364, "c": 3.993}, "sites": [["Y", "3f", 0.4097, 0, 0], ["Mg", "3g", 0.7603, 0, 0.5], ["Ni", "1a", 0, 0, 0], ["Pt", "2d", "1/3", "2/3", 0.5]], "relaxed_in": "r²SCAN", "starting_structure": "a guess, made by putting other elements into another crystal's structure, and relaxing or resizing it with learned potentials"}, "values": {"mean_charges_e": {"Y": 1.62, "Mg": 1.37, "Ni": -3.32, "Pt": -2.83}, "mean_basin_volumes_Å3": {"Y": 16.5, "Mg": 7.7, "Ni": 39.4, "Pt": 37.8}}, "ground_state": {"method": "r²SCAN", "program": "our DFT code", "energy_above_hull_meV_per_atom": 13, "magnetic_order": "none"}, "run_times": {"this_property": ["Our DFT code, r²SCAN single point with Bader charges (9 atoms, 637 k-points): 34 s on 4 vCPUs (AMD EPYC)."]}}